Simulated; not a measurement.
{"reaction": "HfCpCl3 + cyclo[OSiH2OSiH2OSiH2] → Hf(OSiH2OSiH2OSiH2(cyclo[CHCHCHCHCH]))Cl3", "site": "cyclo[OSiH2OSiH2OSiH2] stands for a siloxane ring of three Si. The surface is silica.", "what": "Exchange, which opens the ring. It breaks Hf–C and Si–O, and makes Hf–O and Si–C.", "abbreviations": {"Cp": "cyclopentadienyl, C5H5"}, "about": "In area-selective deposition, unwanted growth often starts at a few sites or flaws of the surface that should stay bare. This is one first reaction at such a site, of a precursor, a fragment of one, an inhibitor, a co-reactant or a by-product. The second reactant is a small molecule that stands for one site of a surface, and its other groups only cap the bonds that would go on into the solid. It's free in the gas, so it lacks the solid's stiffness, crowding and neighbouring sites, and a cap that bends round and binds can set a value or a trend. Each molecule is taken as a monomer, though some dimerise, as many of Al's do. The entropies and rates are those of two free molecules, so they don't give a chance of sticking to a surface. The reaction was listed by rule, so the same pair may react faster in another way, and its molecules may never have been made. A complex may be held by a cap, and needn't be the lowest. Formulas show which atoms were joined at the start, and no multiple bonds.", "method": {"program": "PySCF 2.15.1, in Gaussian basis sets with density fitting. Elements beyond Kr have scalar-relativistic core potentials, and lighter ones no relativity.", "search": "The learned potential OrbMol-v2 searched each molecule's shapes, conformers and spins. It sought the path from random guesses with the bonds half made, and by drawing the free molecules together, and followed each saddle down on both sides. Isomers of one complex are taken to interconvert freely.", "structures": "The lowest few forms of each molecule and the lowest path's saddles were relaxed in ωB97X-D3(BJ), in def2-TZVP with def2-SVP on C and H. So were that path's intermediates, and the reactants' complex and the deepest one where the potential binds them by over 34 kJ/mol, in one whole spin. That functional also gave the harmonic vibrations (by finite differences), the dipoles, the Mayer bond orders and the Hirshfeld charges, whose free atoms are spherical, spin-restricted Hartree–Fock ones.", "energies": "Single points on those structures in def2-TZVPD, with no counterpoise correction. ωB97M-V is the main method, and each molecule has the spin that is lowest in it. Open shells are unrestricted, and so is a singlet saddle, pair's complex or molecule with a partly filled d shell, where ωB97X-D3(BJ) finds that lower. Those states were tested for stability only in that functional, from which the others start. The d⁰ molecules of Cr, Ru and Os were tested too, unless a doubt says otherwise, but are taken as open shells only where all four functionals prefer that by 8 kJ/mol or more, since exact exchange favours it. Other singlet molecules are restricted and untested. r²SCAN has no exact exchange, and usually puts barriers too low. Spin–orbit coupling is left out, but for the levels of free O, OH and halogen atoms, which are from separate first-order PBE0 runs in our DFT code.", "thermal_terms": "Ideal gases at 1 bar, of rigid rotors with unscaled harmonic vibrations, each in one conformer. The entropy of modes under about 100 cm⁻¹ is damped by Grimme's formula. All the methods share these terms.", "rates": "Transition-state theory from the free reactants over each saddle, with Eckart's tunnelling. That is in series with their meeting, as hard spheres 5 Å across, and with the products' parting, by detailed balance with such a meeting (or for a single product, with its falling apart at kT/h). They're forward rates, in the limit of high pressure, with any complex in a steady state. An error of 10 kJ/mol changes one eightfold at 300 °C. The shared entropies' error can be tenfold too, and isn't in the spread.", "starts": "The second search also started from saddles that further searches had found on the potential, mostly by starting from the same molecule's at other sites."}, "known_errors": ["Against measurements on small molecules, ωB97M-V missed three of our five marks. Its reaction enthalpies are off by 7 kJ/mol on average (8%) in 27 cases with no transition metal, which passed, and by 20 (24%) in 14 with one, which missed. Its 16 rates of abstraction are off threefold on average, which passed. Its 12 other rates are off twentyfold, and their changes between like cases by 106%, which missed. The worst are its only two of transition metals: Ti(NMe2)4 with NH3 is ten million times too slow, for no known reason, and Fe(CO)4 with H2, which changes spin, 20,000 times too fast. Its 20 activation energies are off by 7 kJ/mol (42%), which missed. In that order CCSD(T), which lacks that Ti case, is off by 6%, 16%, elevenfold, eightfold and 21%. Four more cases have no calculated rate. Nearly all the rates are of silanes and germanes, and none is of Mo, W, Ru, Rh or Ir, nor of an exchange between centres, a silylation, an addition to an oxo or a transfer of O.", "In 47 random cases with a rate, most of them small, a separate search from other random starts gave one over ten times higher in 1 (2%), by 300,000 times, and over ten times lower in 2.", "DFT refines only the potential's lowest saddle for a stage, unless that fails. ", "No site's model was checked against a measurement on a surface. So a small difference between two sites may be chance."], "molecules": {"HfCpCl3": {"spin": "singlet", "reacting_bonds": ["Hf–C 2.47 Å, order 0.37; summed over that group's 5 donor atoms, 1.82"], "charges_e": ["Hf +0.56"], "dipole_D": 4.32, "symmetry_number": 1}, "cyclo[OSiH2OSiH2OSiH2]": {"spin": "singlet", "reacting_bonds": ["Si–O 1.64 Å, order 1.11"], "charges_e": ["Si +0.51"], "dipole_D": 0.0, "symmetry_number": 6}, "Hf(OSiH2OSiH2OSiH2(cyclo[CHCHCHCHCH]))Cl3": {"spin": "singlet", "reacting_bonds": ["Hf–O 1.93 Å, order 1.01", "Si–C 1.88 Å, order 0.95"], "charges_e": ["Hf +0.68", "Si +0.39"], "dipole_D": 5.29, "symmetry_number": 1}}, "the_parted_bond_in_the_product": "Hf–C 4.61 Å, order 0.00", "reaction_enthalpy_at_298_K_kJ_mol": {"ωB97M-V": 51.1, "PW6B95-D3(BJ)": 57.8, "PBE0-D3(BJ)": 49.3, "r²SCAN-D4": 49.0, "range": "8.8 kJ/mol, 17% of their mean size", "signs": "agree"}, "of_which_zero_point_kJ_mol": -0.3, "reaction_entropy_at_298_K_J_mol_K": -173.6, "ωB97M-V_reaction_free_energy_at_1_bar_kJ_mol": {"100 °C": 116.6, "200 °C": 134.9, "300 °C": 153.0, "400 °C": 171.0}, "paths": [{"whole_spin": "singlet", "tries": 178, "path": "The lowest that one search found. A lower one may exist.", "another_search": "Those tries were in two searches, and the other's path is 2.8 powers of ten slower at 300 °C in ωB97M-V.", "stages": [{"saddle_between": "the reactants' complex and the product, by descents on the potential, whose saddle is like this one", "imaginary_mode_cm-1": "121i", "enthalpy_over_the_free_reactants_at_298_K_kJ_mol": {"ωB97M-V": 147.0, "PW6B95-D3(BJ)": 134.9, "PBE0-D3(BJ)": 135.9, "r²SCAN-D4": 136.9, "range": "12.1 kJ/mol, 9% of their mean size", "signs": "agree"}, "of_which_zero_point_kJ_mol": 2.4, "entropy_at_298_K_J_mol_K": -205.7, "parting": ["Hf–C 2.46 Å, order 0.48; summed over that group's 5 donor atoms, 0.75", "Si–O 1.77 Å, order 0.73"], "forming": ["Hf–O 2.13 Å, order 0.48", "Si–C 2.43 Å, order 0.33"], "other_bonds_between_the_two": ["Hf–Si 2.93 Å, order 0.21", "Hf–H 2.22 Å, order 0.22", "C–Si 2.44 Å, order 0.34"], "charge_on_the_first_reactants_atoms_e": -0.03, "structure_Å": "Hf 0.00 0.00 0.00; C -1.98 -2.47 0.01; H -1.38 -3.31 0.36; C -2.04 -1.20 0.65; H -1.75 -0.99 1.69; C -2.91 -0.36 -0.12; H -3.31 0.60 0.19; C -3.37 -1.15 -1.23; H -4.15 -0.85 -1.93; C -2.78 -2.44 -1.13; H -2.92 -3.25 -1.83; Cl 1.29 -1.69 0.97; Cl -0.46 1.58 1.68; Cl 1.70 1.11 -1.22; O -1.51 0.93 -3.68; Si -0.20 0.78 -4.65; H -0.66 0.70 -6.06; H 0.74 1.90 -4.44; O 0.53 -0.64 -4.25; Si 0.11 -1.60 -3.01; H 1.28 -2.14 -2.29; H -0.82 -2.66 -3.48; O -0.71 -0.65 -1.90; Si -1.93 0.62 -2.12; H -1.21 1.49 -1.12; H -3.26 1.25 -2.17"}]}], "rates": {"°C": [100, 200, 300, 400], "log10_rate_constant_cm3_per_molecule_and_s": {"ωB97M-V": [-37.7, -33.2, -30.2, -28.1], "PW6B95-D3(BJ)": [-36.0, -31.9, -29.1, -27.1], "PBE0-D3(BJ)": [-36.2, -32.0, -29.2, -27.2], "r²SCAN-D4": [-36.3, -32.1, -29.3, -27.3], "range": [1.7, 1.3, 1.1, 1.0]}, "ωB97M-V_log10_chance_per_collision": [-28.1, -23.6, -20.6, -18.5], "ωB97M-V_limited_at_300_°C_by": "a saddle", "ωB97M-V_tunnelling_factor_at_the_highest_saddle": [1.0, 1.0, 1.0, 1.0]}, "doubts": ["Some of these results are doubtful; see the notes after them."], "notes_on_the_results": {"doubts": ["In the product the new group has bent back and binds the metal again (Hf–O 2.36 Å, order 0.27), which lowers its enthalpy and entropy. A surface may not allow that, unless it's by a neighbouring group of the site itself.", "The highest saddle is also held by another of the model's groups (Hf–H 2.22 Å, order 0.22). Unless that is a neighbouring group of the site itself, a surface may not offer it, so the saddle may lie too low."]}, "run_times": ["search over shapes, conformers and spins, with the learned potential OrbMol-v2, 2 runs (12 to 14 atoms): 23 to 55 s each on 4 vCPUs (AMD EPYC, Intel Xeon).", "ωB97X-D3(BJ) relaxations and vibrations, and single points in four functionals, in PySCF, 2 runs (12 to 14 atoms): 376 to 1,043 s each on 8 vCPUs (AMD EPYC).", "search over shapes, conformers and spins, with the learned potential OrbMol-v2 (26 atoms): 168 s on 16 vCPUs (AMD EPYC).", "ωB97X-D3(BJ) relaxations and vibrations, and single points in four functionals, in PySCF (26 atoms): 4,632 s on 32 vCPUs (AMD EPYC).", "search for a reaction's path, with the learned potential OrbMol-v2, 2 runs (26 atoms): 1,504 to 1,651 s each on 16 vCPUs (AMD EPYC).", "ωB97X-D3(BJ) saddle search and vibrations, and single points in four functionals, in PySCF, 2 runs (26 atoms): 2,847 to 16,473 s each on 32 vCPUs (AMD EPYC, Intel Xeon)."]}